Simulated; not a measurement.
{"title": "A molecule breaks one of a surface atom's bonds (the etchant: HF; the proton's relay: none; the surface: Si(111), with one Cl on each top Si atom; the site: 1; the bond: to *Si (a back bond); the atom's end groups: Cl₂; the atom's bonds to the solid: 2; the earlier steps: 1 × Cl₂)", "sort": "a molecule breaks one of a surface atom's bonds", "series": [{"series": "A molecule breaks one of a surface atom's bonds (the proton's relay: none; the surface: Si(111), with one Cl on each top Si atom; the site: 1; the bond: to *Si (a back bond); the atom's end groups: Cl₂; the atom's bonds to the solid: 2; the earlier steps: 1 × Cl₂)", "what_changes": "the etchant", "here": "HF"}, {"series": "A molecule breaks one of a surface atom's bonds (the etchant: HF; the proton's relay: none; the atom's end groups: Cl₂; the atom's bonds to the solid: 2; the earlier steps: 1 × Cl₂; the kind of bond: one to the solid)", "what_changes": "the surface and its site", "here": "Si(111), with one Cl on each top Si atom; site 1; (*Si)₂SiCl₂; bond to *Si (a back bond)"}, {"series": "A molecule breaks one of a surface atom's bonds (the etchant: HF; the proton's relay: none; the surface: Si(111), with one Cl on each top Si atom; the site: 1; the atom's end groups at first: Cl; the kind of bond: one to the solid; the earlier steps' gas: Cl₂)", "what_changes": "the number of earlier steps on that atom", "here": "1, (*Si)₂SiCl₂, bond to *Si (a back bond)"}], "method": "The structures were to be converged with r²SCAN+rVV10 on a slab, in VASP 6.6.1, after any search for them with a learned potential.", "no_result": "The step wasn't searched, since the product of the earlier step (*Si)₃SiCl + Cl₂(g) → (*Si)₂SiCl₂ + *SiCl rearranged as it relaxed. ", "run_times": ["search for the lowest product with the learned potential PET-MAD and D3(BJ), 2 runs (74 atoms): 162 to 206 s each on 16 vCPUs (AMD EPYC).", "r²SCAN+rVV10 relaxation in VASP, with the learned potential PET-MAD choosing the steps (72 atoms): 556 s on 16 vCPUs (AMD EPYC).", "r²SCAN+rVV10 single point in VASP, after a rough start in RPBE, 5 runs (72 to 74 atoms): 278 to 555 s each on 32 vCPUs (AMD EPYC, Intel Xeon).", "r²SCAN+rVV10 relaxation of a molecule in VASP, with the learned potential PET-MAD choosing the steps (2 atoms): 92 s on 8 vCPUs (AMD EPYC).", "r²SCAN+rVV10 single point of a molecule in VASP, after a rough start in RPBE (2 atoms): 130 s on 8 vCPUs (AMD EPYC).", "r²SCAN+rVV10 relaxation in VASP, with the learned potential PET-MAD choosing the steps, 4 runs (74 atoms): 327 to 717 s each on 32 vCPUs (AMD EPYC, Intel Xeon)."]}